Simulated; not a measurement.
{"formula": "FrAlBr4", "space_group": "Pnma", "property": "Bader charges", "method": {"name": "r²SCAN+rVV10, with Bader's analysis of the density", "program": "our DFT code", "known_error": "In our tests on over 100 crystals, our DFT code's and VASP's mean charges of an element differed by 0.01 e in the median, and by about 0.3 e at most, in perchlorates, where our DFT code's match a calculation with all the electrons."}, "notes": ["A Bader charge is not an oxidation state: in a salt it's usually smaller, and in an alloy it also counts how the atoms share the space.", "Our own script averages the atoms' charges, and gives any maximum of the density on a bond between two like atoms of a non-metal or metalloid to those atoms.", "The values leave out spin–orbit coupling.", "The remaining notes are on the crystal's structure and ground state.", "Nearly all the compounds of Fr from which the hull is built are copies of like elements' compounds, so a missing competing phase is likelier than usual.", "The gap of a halide in r²SCAN+rVV10 is typically 25 to 35% too narrow, by our tests."], "values": {"mean_charges_e": {"Fr": 0.88, "Al": 2.37, "Br": -0.81}, "mean_basin_volumes_Å3": {"Fr": 44.6, "Al": 5.3, "Br": 43.3}}, "structure": {"cell": {"a": 12.301, "b": 7.425, "c": 9.816}, "sites": [["Fr", "4c", 0.1801, 0.25, 0.1727], ["Al", "4c", 0.0744, 0.25, 0.694], ["Br", "4c", 0.2271, 0.25, 0.5577], ["Br", "4c", 0.415, 0.25, 0.9283], ["Br", "8d", 0.0832, 0.0009, 0.8346]], "relaxed_in": "r²SCAN+rVV10", "starting_structure": "a guess, made by putting other elements into another crystal's structure, with its cell estimated from like compounds, by learned potentials and a fit to DFT's volumes"}, "ground_state": {"method": "r²SCAN+rVV10", "program": "our DFT code", "energy_above_hull_meV_per_atom": 0, "magnetic_order": "none"}, "run_times": {"this_property": ["Our DFT code, r²SCAN+rVV10 single point with Bader charges (24 atoms, 54 k-points): 34 s on 16 vCPUs (Intel Xeon)."]}}